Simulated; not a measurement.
{"series": "Adsorption of the chlorosilanes on bare bixbyite Y₂O₃(111)", "what_changes": "the number of Cl", "about": "These values are gathered from the members' own records, and the series may have further members that aren't given here. A pair of members is compared in the methods that have both. The methods disagree on it if two put it in opposite orders, each by more than any stated margin, and it's otherwise too close to tell if one is within that margin. Signs are counted likewise. A percentage is null where the mean size is within the margin. Agreement between methods doesn't show that they're right.", "quantities": [{"quantity": "adsorption energy, in eV", "methods_and_checks": ["Plane-wave PAW DFT, with one adsorbate in a periodic slab's cell. A learned potential proposed the poses, r²SCAN+rVV10 relaxed the best, and the other functionals took its lowest structure, which they relaxed again on metals and left as it was elsewhere, so another form may be lower in them. Each value is for the lowest structure found in which the adsorbate stays whole, counted from the clean slab and the free adsorbate, and is negative for binding. A member that reacted in every start, or in effect in its lowest structure, is missing. Reactions weren't searched for and no barrier was calculated, so a member with no remark on a lower product may be only metastable too. Members can also differ in their cell, as each one's coverage shows, and unlike surfaces in their slab's thickness and in how fully they're ended."], "members": [{"member": "SiH4", "note": "0.5 per nm²; Si bonded to the surface's O at 1.80 Å; its class is unchecked against measurements", "r²SCAN+rVV10": -0.82, "rev-vdW-DF2": -0.61, "RPBE-D3": -0.49, "HSE06-D3": -0.98, "ωB97M-V": -0.81}, {"member": "SiHCl3", "note": "0.5 per nm²; Si bonded to the surface's O at 1.66 Å; the search also met a lower product of a reaction, at -4.02 eV in r²SCAN+rVV10; its class is unchecked against measurements", "r²SCAN+rVV10": -1.83, "rev-vdW-DF2": -1.51, "RPBE-D3": -1.3, "HSE06-D3": -2.12, "ωB97M-V": -1.83}, {"member": "SiCl4", "note": "0.5 per nm²; Cl bonded to the surface's Y at 3.07 Å; the search also met a lower product of a reaction, at -4.10 eV in r²SCAN+rVV10; its class is unchecked against measurements", "r²SCAN+rVV10": -0.77, "rev-vdW-DF2": -0.64, "RPBE-D3": -0.56, "HSE06-D3": -0.96, "ωB97M-V": -0.81}], "agreement": {"margin": 0.05, "all methods": {"on_each_member's_sign": {"agree": 3, "disagree": 0}, "on_each_pair's_order": {"agree": 2, "disagree": 0, "too_close_to_tell": 1}}, "rev-vdW-DF2 against r²SCAN+rVV10": {"on_each_member's_sign": {"agree": 3, "disagree": 0}, "on_each_pair's_order": {"agree": 2, "disagree": 0, "too_close_to_tell": 1}, "mean_difference": 0.22, "mean_absolute_difference_as_percent_of_the_mean_size": 19.3, "mean_absolute_difference_in_changes_between_members_as_percent_of_their_mean_size": 17.9}, "RPBE-D3 against r²SCAN+rVV10": {"on_each_member's_sign": {"agree": 3, "disagree": 0}, "on_each_pair's_order": {"agree": 2, "disagree": 0, "too_close_to_tell": 1}, "mean_difference": 0.357, "mean_absolute_difference_as_percent_of_the_mean_size": 31.3, "mean_absolute_difference_in_changes_between_members_as_percent_of_their_mean_size": 30.2}, "HSE06-D3 against r²SCAN+rVV10": {"on_each_member's_sign": {"agree": 3, "disagree": 0}, "on_each_pair's_order": {"agree": 2, "disagree": 0, "too_close_to_tell": 1}, "mean_difference": -0.213, "mean_absolute_difference_as_percent_of_the_mean_size": 18.7, "mean_absolute_difference_in_changes_between_members_as_percent_of_their_mean_size": 12.3}, "ωB97M-V against r²SCAN+rVV10": {"on_each_member's_sign": {"agree": 3, "disagree": 0}, "on_each_pair's_order": {"agree": 2, "disagree": 0, "too_close_to_tell": 1}, "mean_difference": -0.01, "mean_absolute_difference_as_percent_of_the_mean_size": 1.5, "mean_absolute_difference_in_changes_between_members_as_percent_of_their_mean_size": 4.7}}}]}